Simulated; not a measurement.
{"property": "nucleation of a metal on a surface: a small cluster, flat against heaped", "metal": "Cu", "atoms": 4, "substrate": "bare TiN(111), ending in Ti", "series": ["Cu clusters on bare TiN(111), ending in Ti, by the number of atoms", "Clusters of 4 atoms on bare TiN(111), ending in Ti, by the metal", "Clusters of 4 Cu atoms, by the substrate"], "slab": "The slab was cut from the bulk crystal, with 7 atomic layers, of which 4 are Ti. The lowest 3 are held at the bulk's places. A held layer of O covers its back. Its cell has 96 atoms. This slab's lowest state is magnetic in r²SCAN+rVV10, and more weakly so in RPBE, which wasn't checked against a measurement.", "method": "Plane-wave PAW DFT, with a dipole correction, a 3×3 k-mesh and 0.15 eV of Gaussian smearing, from which the energies are extrapolated to none. PBEsol (cutoff 510 eV) chose the structures. r²SCAN+rVV10 (570 eV) and RPBE (510 eV) relaxed those again wherever they give a value, with no wider search. All are on r²SCAN+rVV10's lattice. In the DFT code each final energy had a search for lower electronic states with collinear spins, which doesn't try every magnetic order. There is no spin–orbit, zero-point or thermal term, and no vibrations were calculated. The free atom is in each method's lowest state, which needn't be the real atom's.", "search": "The learned potentials PET-MAD-S v1.6.0 and PET-OMat-S v1.0.0 (with D3) and a third one relaxed 450 random, grown and altered starts, and any that split or came within 4.3 Å of its periodic image was dropped. PBEsol at 450 eV on a 2×2 k-mesh shifted off Γ began to relax 19 of their low structures, and went on with 8, of which 3 had the full settings. A potential also chose some of the relaxations' steps, but every structure here ends on DFT's own forces (at most 0.06 eV/Å, or 0.08 in the other relaxed methods).", "definitions": "A cluster is heaped if an atom sits on top of others, or stands over 1.2 Å above one and clearly further from the slab, so an upright one counts. Any other is called flat, and can be tilted, puckered or even three-dimensional. Either may be a saddle. One under which a bond of the slab has parted counts apart, as reacted. Reactions, alloying and defects weren't searched for. But for their difference, the energies are of the lower of flat and heaped, and a positive binding is a gain.", "known_errors": "This method missed our own marks against measurements. In r²SCAN+rVV10, dimers' binding on metals had a median error of 47% (0.09 eV; always guessing the measured median gives 34%), too strong in 6 of 14, with the right sign in 10 of 11 changes over 0.1 eV. Lone atoms' binding, nearly all on metals, had a median error of 26% (0.53 eV; always guessing the measured median gives 15%), too strong in 21 of 26, with the right sign in 48 of 62 changes over 0.1 eV. Whether the flat cluster of six is the lower gave the observed wetting in 50 of 59 pairs, and wrongly said 'wets' in 9 and 'does not wet' in 0, while guessing that metals alone are wetted gets 50. No nitride, silica or passivated face was among these. A search of twice the effort from another seed, on 25 random pairs of this sort, ended over 0.1 eV lower for 8 of 129 structures and as much higher for 1 (by at most 1.2 eV, or 11% of that one's binding against free atoms). It found 6 forms that the first hadn't, and missed 3. With a denser mesh (and a metal one layer thicker) or a wider sheet, the binding per atom of 12 clusters of four against free atoms moved by at most 0.09 eV (2%). Heaped less flat moved by at most 0.11 eV (10% of its mean size), but for one case whose new search missed the lowest heap, by 2.0 eV.", "doubts": ["Some of these results are doubtful; see the notes after them."], "energies_eV": {"heaped less flat, for the whole cluster (positive if flat is lower)": {"PBEsol": 1.33, "r²SCAN+rVV10": 1.33, "RPBE": 1.09}, "binding per atom, against lone adatoms": {"PBEsol": 0.23, "r²SCAN+rVV10": 0.27, "RPBE": 0.14}, "binding of the last atom, against a lone adatom": {"PBEsol": 0.33, "r²SCAN+rVV10": 0.34, "RPBE": 0.19}, "energy per atom over the bulk metal": {"PBEsol": 0.0, "r²SCAN+rVV10": 0.05, "RPBE": -0.2}, "binding per atom, against free atoms": {"PBEsol": 4.08, "r²SCAN+rVV10": 4.08, "RPBE": 3.24}, "binding against two clusters, of 2 and 2 atoms": {"PBEsol": 0.48, "r²SCAN+rVV10": 0.51, "RPBE": 0.27}}, "agreement_on_the_sign": {"heaped less flat, for the whole cluster (positive if flat is lower)": "all 3 methods agree", "binding per atom, against lone adatoms": "all 3 methods agree"}, "structures_in_PBEsol": {"surface_cell_ang": [[10.35, 0.0], [-5.17, 8.96]], "flat": {"shape": "planar", "raised_atoms": 0, "distances_between_neighbours_ang": [2.52, 2.59, 2.59, 2.62, 2.62], "each_atom's_nearest_in_the_slab_ang": ["Ti 2.41, Ti 2.69, Ti 2.69", "Ti 2.50, Ti 2.59, Ti 2.72", "Ti 2.51, Ti 2.51, Ti 2.75", "Ti 2.50, Ti 2.59, Ti 2.72"], "heights_over_the_clean_slab's_highest_atom_but_H_ang": [1.93, 1.93, 1.91, 1.93], "largest_move_of_a_slab_atom_but_H_ang": 0.04, "bader_charge_e": -2.23, "atoms'_Hirshfeld_moments_muB": [0.0, 0.0, 0.0, 0.0], "moment_of_the_cell_muB": 3.3, "work_function_eV": 4.22, "binding_within_the_cluster_lifted_off_and_frozen_eV": 6.34, "binding_of_that_frozen_cluster_to_the_slab_eV": 9.98, "distance_to_its_periodic_image_ang": 5.8, "atoms_from_its_middle_ang": ["Cu 2.29 0.00 0.00", "Cu -0.01 1.26 0.01", "Cu -2.27 0.00 -0.01", "Cu -0.01 -1.26 0.01"], "nearest_slab_atoms_ang": ["Ti 0.88 0.00 -1.96", "Ti -1.69 -1.49 -1.94", "Ti -1.69 1.50 -1.94", "Ti 3.46 -1.47 -1.91", "Ti 3.46 1.48 -1.91", "Ti 0.88 -2.97 -1.91", "Ti 0.88 2.97 -1.91", "Ti -4.27 0.00 -1.90", "N -0.85 0.00 -3.05"]}, "heaped": {"shape": "three-dimensional", "raised_atoms": 1, "distances_between_neighbours_ang": [2.37, 2.37, 2.37, 2.58, 2.58, 2.58], "each_atom's_nearest_in_the_slab_ang": ["Ti 2.48, Ti 2.68, Ti 2.68", "Ti 2.49, Ti 2.68, Ti 2.68", "Ti 2.48, Ti 2.68, Ti 2.68", "Ti 3.83"], "heights_over_the_clean_slab's_highest_atom_but_H_ang": [1.96, 1.96, 1.96, 3.81], "largest_move_of_a_slab_atom_but_H_ang": 0.03, "bader_charge_e": -1.79, "atoms'_Hirshfeld_moments_muB": [0.0, 0.0, 0.0, 0.0], "moment_of_the_cell_muB": 4.0, "work_function_eV": 4.27, "binding_within_the_cluster_lifted_off_and_frozen_eV": 6.06, "binding_of_that_frozen_cluster_to_the_slab_eV": 8.92, "distance_to_its_periodic_image_ang": 8.2, "atoms_from_its_middle_ang": ["Cu 1.49 0.00 -0.46", "Cu -0.75 1.29 -0.46", "Cu -0.74 -1.29 -0.46", "Cu 0.00 0.00 1.39"], "nearest_slab_atoms_ang": ["Ti 0.00 0.00 -2.45", "Ti -2.56 1.48 -2.42", "Ti -0.01 2.96 -2.42", "Ti 2.57 1.47 -2.42", "Ti -2.56 -1.49 -2.42", "Ti 2.57 -1.48 -2.42", "Ti -0.01 -2.96 -2.42"]}}, "lone_adatom": {"binding_against_the_free_atom_eV": {"PBEsol": 3.85, "r²SCAN+rVV10": 3.82, "RPBE": 3.1}, "in_PBEsol": {"each_atom's_nearest_in_the_slab_ang": ["Ti 2.54, Ti 2.54, Ti 2.55"], "heights_over_the_clean_slab's_highest_atom_but_H_ang": [1.86], "largest_move_of_a_slab_atom_but_H_ang": 0.01, "bader_charge_e": -0.66, "atoms'_Hirshfeld_moments_muB": [0.1], "moment_of_the_cell_muB": 5.9, "work_function_eV": 4.43}}, "free_atom's_unpaired_electrons": {"PBEsol": 1.0, "r²SCAN+rVV10": 1.0, "RPBE": 1.0}, "bulk_metal_cohesive_energy_eV": {"PBEsol": 4.08, "r²SCAN+rVV10": 4.14, "RPBE": 3.04}, "clean_slab_in_PBEsol": {"work_function_eV": 4.6}, "other_runs": "Those of the lone adatom, the clean slab and the other references are in this pair's record of two atoms, and each smaller cluster's in its own.", "notes_on_the_results": {"doubts": ["The program questioned the state or energy of the lone adatom in PBEsol (unconfirmed_state), the flat cluster of 3 in r²SCAN+rVV10 (unconfirmed_state), the flat cluster in r²SCAN+rVV10 (unconfirmed_state), the flat cluster in RPBE (unconfirmed_state) and the heaped cluster in r²SCAN+rVV10 (unconfirmed_state).", "The clean slab is magnetic in PBEsol, r²SCAN+rVV10 and RPBE, which may be an artefact, and the energies there include whatever of that magnetism the metal quenches."]}, "run_times": ["relaxations with a learned potential, and not DFT, 5 runs (100 atoms): 1 to 15 s each on one shared H100.", "search for a cluster's structures on the learned potential PET-MAD-S v1.6.0 (100 atoms): 245 s on 8 vCPUs (AMD EPYC).", "search for a cluster's structures on the learned potential PET-OMat-S v1.0.0 (100 atoms): 334 s on 8 vCPUs (AMD EPYC).", "PBEsol points of a first look at a cluster, in the DFT code, 8 runs (100 atoms): 73 to 160 s each on 16 vCPUs (AMD EPYC).", "PBEsol points of a first look at a cluster (first steps chosen on PET-MAD-S v1.6.0, corrected to them), in the DFT code, 5 runs (100 atoms): 83 to 169 s each on 16 vCPUs (AMD EPYC).", "PBEsol points of a first look at a cluster (first steps chosen on PET-OMat-S v1.0.0, corrected to them), in the DFT code, 6 runs (100 atoms): 90 to 147 s each on 16 vCPUs (AMD EPYC).", "PBEsol points that relax a cluster (first steps chosen on PET-OMat-S v1.0.0, corrected to them), in the DFT code, 3 runs (100 atoms): 155 to 225 s each on 16 vCPUs (AMD EPYC).", "PBEsol points that relax a cluster, in the DFT code, 3 runs (100 atoms): 64 to 108 s each on 16 vCPUs (AMD EPYC).", "PBEsol points that relax a cluster, with the search for lower states (first steps chosen on PET-OMat-S v1.0.0, corrected to them), in the DFT code, 2 runs (100 atoms): 425 to 663 s each on 32 vCPUs (AMD EPYC).", "PBEsol points that relax a cluster, with the search for lower states (first steps chosen on PET-MAD-S v1.6.0, corrected to them), in the DFT code (100 atoms): 545 s on 32 vCPUs (AMD EPYC).", "r²SCAN+rVV10 points that relax a cluster, with the search for lower states (first steps chosen on PET-OMat-S v1.0.0, corrected to them), in the DFT code, 2 runs (100 atoms): 992 to 1,187 s each on 32 vCPUs (AMD EPYC).", "RPBE points that relax a cluster, with the search for lower states (first steps chosen on PET-OMat-S v1.0.0, corrected to them), in the DFT code, 2 runs (100 atoms): 509 to 558 s each on 32 vCPUs (AMD EPYC).", "PBEsol single points of a cluster lifted off its slab, with the search for lower states, in the DFT code, 2 runs (4 atoms): 23 to 28 s each on 8 vCPUs (AMD EPYC)."]}